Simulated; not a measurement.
{"property": "ideal shear strength", "host": "HfS2", "host_structure": "1T", "load": "shear on (0 0 0 1) along [-1 1 0 0]", "series": ["Ideal strengths of 1T-HfS2", "The ideal strength of 1T crystals in shear on (0 0 0 1) along [-1 1 0 0]"], "definition": "The crystal's (0 0 0 1) planes, whose normal is z, are sheared evenly towards [-1 1 0 0], which is x, with its atoms and the other five stresses relaxed. The ideal strength is the first peak of the true stress against the engineering strain, along a path that keeps the cell's periodicity and the symmetry that the load leaves. It is an upper bound for a crystal with no defects, and real ones usually fail far below it.", "method": "r²SCAN+rVV10, rev-vdW-DF2 and optB88-vdW each relaxed the crystal and followed its own path, in VASP 6.6.1 (a patched build), in a cell of 3 atoms with 1,944 k-points and Gaussian smearing of 0.1 eV. All values are from plane waves to 600 eV and the PAW datasets Hf_sv_GW and S_h. Stresses were corrected for the basis's Pulay stress. An optimiser of ours relaxed whatever the load's symmetry leaves free, until what was left should change the stress by about 1% or 0.02 GPa, though a point, even the peak, can be some 6% high where the crystal is about to give way. The highest point was then nudged, within that symmetry, and relaxed again more tightly. A fall of under 2% or 0.03 GPa isn't counted as a peak. The peak is the highest calculated point, so its strain can be off by half a step, and its stress can be about 2% low. The runs had no spin. r²SCAN+rVV10's path was tested near its highest stress, and further back if it was unstable there. The test took the phonons by finite displacements (Phonopy), at the 12 wavevectors of a supercell of 36 atoms with 24 k-points, and long waves in every direction from the elastic constants under that stress. It misses instabilities at other wavevectors, and any that has healed by that strain. Wavevectors are in the conventional cell's reciprocal vectors. Gaps are those on the k-mesh. There is no spin–orbit coupling, zero-point motion or temperature.", "known_errors": "On the cases calculated so far, the main method missed its check against published measurements, most of them taken from abstracts or at second hand: a crystal's lowest limit in shear differed from the stress at an indenter's first pop-in by 38% (1.9 GPa) at the median of 22 crystals, and was the higher in 12, and the order was right in 83% of the pairs whose measurements differ by over 30%. In a sample of cases, a finer k-mesh with less smearing moved most peaks by under 1%, but several metals' by up to 7%. Where a curve pauses, the mesh can also decide whether that pause counts as the first peak, and so change the value severalfold. Single points in a second code, our DFT code, on the same structures gave most peak stresses within 2%, and all over 1 GPa within 6%. ", "strain_at_the_peak_percent": {"r2SCAN+rVV10": 12.2, "rev-vdW-DF2": 12.1, "optB88-vdW": 12.2}, "how_the_path_ends": {"r2SCAN+rVV10, rev-vdW-DF2 and optB88-vdW": "The stress passes through a smooth peak."}, "earlier_instability": "In r²SCAN+rVV10 no tested phonon or long wave is clearly unstable at a strain of 10.5%, where the stress is 99% of its highest.", "peak_stress_over_modulus_under_this_load_r2SCAN+rVV10": 0.089, "unstrained_crystal": {"space_group": "P-3m1 (164)", "conventional_cell_to_which_the_indices_refer": {"r2SCAN+rVV10": {"a_ang": 3.628, "c_ang": 5.874, "gamma": 120.0}, "rev-vdW-DF2": {"a_ang": 3.619, "c_ang": 5.846, "gamma": 120.0}, "optB88-vdW": {"a_ang": 3.64, "c_ang": 5.887, "gamma": 120.0}}, "modulus_under_this_load_from_the_elastic_constants_r2SCAN+rVV10_GPa": 10.3, "the_same_from_a_parabola_through_the_path's_first_three_points_r2SCAN+rVV10_GPa": 10.0, "structure_r2SCAN+rVV10": {"cell_ang": [[-3.142, -1.814, 0.0], [3.142, -1.814, 0.0], [0.0, 0.0, 5.874]], "atoms_ang": ["Hf 0.000 0.000 0.000", "S 1.047 -1.814 1.437", "S -1.047 -1.814 4.437"]}}, "path_r2SCAN+rVV10": {"columns": ["strain_percent", "stress_GPa", "energy_meV_per_atom", "volume_change_percent", "strain_along_z_percent", "the_Hf–S_bond_that_stretches_most_ang", "space_between_layers_ang", "gap_eV"], "rows": ["0.0 | 0.0 | 0.0 | 0.0 | 0.0 | 2.54 | 3.0 | 1.32", "1.4 | 0.15 | 0.1 | 0.0 | 0.0 | 2.54 | 3.001 | 1.31", "3.5 | 0.38 | 0.9 | 0.3 | 0.3 | 2.541 | 3.016 | 1.3", "7.0 | 0.72 | 3.7 | 1.1 | 1.1 | 2.541 | 3.064 | 1.3", "10.5 | 0.9 | 7.7 | 2.4 | 2.3 | 2.541 | 3.139 | 1.33", "12.2 | 0.91 | 9.9 | 3.1 | 3.1 | 2.541 | 3.184 | 1.33", "14.0 | 0.9 | 12.1 | 3.9 | 3.9 | 2.541 | 3.23 | 1.33", "17.5 | 0.8 | 16.2 | 5.5 | 5.5 | 2.541 | 3.322 | 1.34"]}, "tests_of_stability_r2SCAN+rVV10": {"columns": ["strain_percent", "lowest_phonon", "stiffness_of_the_softest_long_wave_GPa"], "rows": ["10.5 | 1.34 THz at q = (0.167, 0.167, 0) | 0.3"]}, "path_rev-vdW-DF2_strain_percent_and_stress_GPa": "0.0 0.0; 1.4 0.16; 3.5 0.39; 7.0 0.73; 8.8 0.84; 10.5 0.9; 12.1 0.91; 14.0 0.89; 17.5 0.77", "path_optB88-vdW_strain_percent_and_stress_GPa": "0.0 0.0; 1.4 0.14; 3.5 0.36; 7.0 0.67; 10.5 0.84; 12.2 0.86; 14.0 0.85; 17.5 0.75", "at_the_highest_stress_r2SCAN+rVV10": {"space_group": "C2/m (12)", "stresses_xx_yy_zz_yz_xz_xy_GPa_tension_positive": [0.0, 0.0, 0.0, 0.0, 0.0], "bonds_in_the_cell_with_their_lengths_unstrained_and_here_ang": ["6 Hf–S: 2.54 to 2.54"], "structure": {"cell_ang": [[-3.146, -1.811, 0.0], [3.146, -1.811, 0.0], [0.72, 0.0, 6.056]], "atoms_ang": ["Hf 0.000 0.000 0.000", "S 1.056 -1.811 1.436", "S -0.336 -1.811 4.620"]}}, "run_times": ["r²SCAN+rVV10 relaxation of the crystal, in VASP (3 atoms): 694 s on 16 vCPUs (Intel Xeon).", "r²SCAN+rVV10 relaxations along the path, in VASP, 2 runs (3 atoms): 275 to 1,215 s each on 16 vCPUs (AMD EPYC, Intel Xeon).", "r²SCAN+rVV10 phonons and stiffness of the unstrained crystal, in VASP (24 atoms): 2,181 s on 32 vCPUs (AMD EPYC).", "r²SCAN+rVV10 phonons and stiffness of the strained crystal, in VASP (36 atoms): 2,300 s on 32 vCPUs (AMD EPYC).", "rev-vdW-DF2 relaxation of the crystal, in VASP (3 atoms): 163 s on 16 vCPUs (AMD EPYC).", "rev-vdW-DF2 relaxations along the path, in VASP, 2 runs (3 atoms): 317 to 1,431 s each on 16 vCPUs (Intel Xeon).", "optB88-vdW relaxation of the crystal, in VASP (3 atoms): 194 s on 16 vCPUs (AMD EPYC).", "optB88-vdW relaxations along the path, in VASP (3 atoms): 893 s on 16 vCPUs (AMD EPYC)."]}